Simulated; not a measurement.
{"material": "I4/m Ti₅Te₄(110) on Cmc2₁ Zn₂PN₃(100)", "family": "metals on semiconductors and insulators", "design": {"substrate": "Zn2PN3", "film": "Ti5Te4", "fit": 1}, "method": "One abrupt interface between two stoichiometric slabs in vacuum, at 0 K, with the film strained to the substrate. Indices are on the axes of each space group's standard setting. Each crystal was relaxed beforehand in r²SCAN+rVV10 in VASP. The learned potential PET-MAD ranked its faces and endings, and with D3 chose the arrangement, and but for magnetic metals and some other magnets set the film's thinning and inner displacements and each slab's far face, which DFT holds as they are. r²SCAN+rVV10 in our DFT code (PAW, 480 eV, dipole correction) relaxed up to 6 Å on each side of the interface, and the same atoms of each slab alone, for up to three pairs of endings. The values are those of the pair with the highest work of separation less the cost of its two cuts, which is the potential's less what the bare slabs gain in DFT. Band edges are those of the unstrained bulk crystals in HSE06, plus any spin–orbit shift from r²SCAN in VASP, lined up by the atoms' potentials in each slab's middle, and followed to the interface along any field there.", "check_against_measurements": {"summary": "The barriers were compared with published measurements on 249 pairs, whatever face was measured and with a pair's two barriers related by its measured gap, and were 0.45 eV off for electrons and 0.53 for holes (root mean square), with the largest misses on wide gaps. Their differences between two substrates under one metal beat predicting none, though for electrons only narrowly without the gaps of over 5 eV, but those between two metals on one substrate didn't: they were 0.44 eV off against 0.38, though 70% of those measured at 0.2 eV or more had the right sign. The works were compared with those of 62 pairs, mostly from liquid drops on ceramics or glass and then raised by 28% (the median by which the solid metals' calculated surface energies exceed their liquids' measured surface tensions), and were 0.76 J/m² too high on average, most of all on nitrides, SiC and diamond, and their differences were worse than predicting none (1.04 against 0.54 J/m²). The dipole is unchecked. Where two metals' barriers were calculated to differ by 0.65 eV or more, the measured difference was typically a third of that, so a ranking of metals is the calculation's, and may not hold in real contacts. The 25 electron barriers that were calculated at 0.6 eV or less, with 1.5 eV or more for holes, were 0.5 eV too low on average. About a fifth of the library was added after this comparison: most of its magnets, ordered alloys and semimetals, every crystal of over 24 atoms, and those with Pr, Nd or a noble gas. Eleven electron barriers with those metals, seven of them Cr's, were then 0.77 eV off, or 0.43 without Cr on BN, which was 2.2 eV too low. Three more were stopped unfinished.", "properties": {"electron barrier": {"bar": "missed, with an error in a change of substrate of 0.63 eV, against a bar of 0.40 and 1.31 for predicting no change", "least_change_taken_as_resolved": "0.65 eV"}, "hole barrier": {"bar": "missed, with an error in a change of substrate of 0.80 eV, against a bar of 0.40 and 1.71 for predicting no change", "least_change_taken_as_resolved": "0.8 eV"}}, "failed": {"a barrier's change between two metals on one substrate": "an error of 0.44 eV, against a bar of 0.40 and 0.38 for predicting no change", "work of separation": "an error in a change of 1.04 J/m², against a bar of 0.45 and 0.54 for predicting no change"}}, "known_limit": "Against measurements of liquid metals on crystals with a gap, this method's works of separation did worse than predicting no change. They are those of ideal, clean faces, and can be many times the measured ones, above all on diamond, SiC and nitrides.", "warnings": ["Nothing tests how far the two crystals would react in time, or whether this interface could be grown. Other faces, endings or oxygen contents can give very different values."], "substrate": {"formula": "Zn2PN3", "space_group": "Cmc2_1", "lattice_lengths_A": [9.309, 5.438, 4.92], "face": "(100)", "cells_in_the_ending": 1, "outer_planes_before_relaxing": "Zn₂N₂, P₂N₂ at 1.5 Å, Zn₂N₂ at 3.0 Å", "on_the_relaxed_bare_face": "each element's outermost atom lies at a depth of 0.0 Å for N, 0.1 Å for Zn and 1.3 Å for P", "hse06_gap_eV": 4.21, "r2scan_rvv10_gap_without_spin_orbit_coupling_eV": 3.13, "spin_orbit_coupling_included": true, "bare_ionisation_energy_eV": 6.09, "bare_electron_affinity_eV": 1.87}, "film": {"formula": "Ti5Te4", "space_group": "I4/m", "lattice_lengths_A": [10.152, 10.152, 3.738], "face": "(110)", "cells_in_the_ending": 1, "outer_planes_before_relaxing": "TiTe, Te at 0.8 Å, Ti at 2.0 Å, Ti at 2.4 Å", "on_the_relaxed_bare_face": "each element's outermost atom lies at a depth of 0.0 Å for Te and 0.5 Å for Ti", "note": "The lattice lengths are the unstrained crystal's, and the bare levels the strained film's.", "bare_work_function_eV": 3.8}, "fit": "3 cells of Ti₅Te₄(110) on 3 of Zn₂PN₃(100), with [1-1-1] along [01-1], in 80.3 Å² and 198 atoms; the film is strained by +1.3% and −1.6% in the plane and +0.2% along its normal", "values": {"electron_barrier_eV": 1.92, "hole_barrier_eV": 2.29, "work_of_separation_J_per_m2": 0.94, "shortest_distance_across_A": 2.1, "interface_dipole_eV": 0.01}, "standard_errors": {}, "definitions": {"electron_barrier_eV": "The substrate's conduction edge less the Fermi level.", "hole_barrier_eV": "The Fermi level less the substrate's valence edge.", "work_of_separation_J_per_m2": "The energy to part the interface into two relaxed slabs, with the film still strained.", "shortest_distance_across_A": "The shortest distance between an atom of the substrate and one of the film.", "interface_dipole_eV": "How far joining raises the film's levels against the substrate's, from where a common vacuum level puts them."}, "search": ["the learned potential PET-MAD, with D3's dispersion, relaxed 32 placings, and has a work of separation of 1.03 J/m² for this one", "Zn₂PN₃ ends, before relaxing and in one cell of its face, in Zn₂N₂, P₂N₂ at 1.5 Å, Zn₂N₂ at 3.0 Å", "Ti₅Te₄ ends, before relaxing and in one cell of its face, in TiTe, Te at 0.8 Å, Ti at 2.0 Å, Ti at 2.4 Å"], "other_endings": [], "bonding": "shortest distance across 2.10 Å (Ti–N, the film's atom first); contacts within 1.17 times their covalent radii and 0.7 Å of both atoms' shortest: Ti–N 3.7 per nm² at 2.10–2.54 Å, Te–Zn 7.5 per nm² at 2.61–2.98 Å, Ti–Zn 3.7 per nm² at 2.71–2.82 Å", "structure": {"cell_A": [[4.92, 5.438, 0.0], [-9.84, 5.438, 0.0], [0.0, 0.0, 44.8]], "symbols": "Zn Zn N N P P N N N N Zn Zn Zn Zn N N P P N N N N Zn Zn Zn Zn N N P P N N N N Zn Zn Zn Zn N N P P N N N N Zn Zn Zn Zn N N P P N N N N Zn Zn Zn Zn N N P P N N N N Zn Zn Zn Zn N N P P N N N N Zn Zn Zn Zn N N P P N N N N Zn Zn Zn Zn N N P P N N N N Zn Zn Zn Zn N N P P N N N N Zn Zn Zn Zn N N P P N N N N Zn Zn Zn Zn N N P P N N N N Zn Zn Te Ti Te Ti Ti Ti Te Ti Te Te Ti Te Ti Ti Ti Te Ti Te Te Ti Te Ti Ti Ti Te Ti Te Te Ti Te Ti Ti Ti Te Ti Te Te Ti Te Ti Ti Ti Te Ti Te Te Ti Te Ti Ti Ti Te Ti Te", "substrate_atoms": 144, "positions_from_the_learned_potential_A": [[-2.37, 8.92, 7.02], [0.09, 7.39, 7.02], [-5.39, 3.79, 6.93], [-2.93, 7.08, 6.93], [-2.53, 6.32, 8.28], [-4.99, 4.56, 8.28], [-0.81, 6.09, 8.3], [-8.19, 4.79, 8.3], [-2.92, 7.09, 9.66], [-5.38, 3.79, 9.66], [0.0, 7.29, 9.88], [-2.45, 9.02, 9.88], [-2.46, 6.3, 11.43], [-4.92, 4.57, 11.43], [-0.47, 6.5, 11.63], [-7.85, 4.37, 11.63], [-2.52, 9.02, 12.98], [-0.06, 7.29, 12.98], [-5.74, 3.36, 12.98], [-3.28, 7.51, 12.98], [-7.85, 4.37, 14.32], [-0.47, 6.5, 14.32], [-4.92, 4.57, 14.51], [-2.46, 6.3, 14.51], [-2.46, 9.02, 16.1], [-0.0, 7.29, 16.1], [-5.39, 3.79, 16.29], [-2.93, 7.09, 16.29], [-2.52, 6.31, 17.63], [-4.98, 4.57, 17.63], [-0.82, 6.08, 17.63], [-8.2, 4.79, 17.63], [-2.92, 7.1, 18.98], [-5.4, 3.78, 18.98], [-0.01, 7.29, 19.15], [-2.47, 9.03, 19.19], [-2.46, 6.3, 20.74], [-4.93, 4.59, 20.73], [-0.47, 6.48, 20.9], [-7.87, 4.38, 20.99], [-2.51, 9.02, 22.33], [-0.1, 7.24, 22.28], [-5.74, 3.34, 22.23], [-3.29, 7.5, 22.33], [-7.77, 4.37, 23.72], [-0.54, 6.49, 23.61], [-5.0, 4.49, 23.76], [-2.46, 6.22, 23.73], [2.55, 3.49, 7.02], [-4.83, 7.39, 7.02], [-5.39, 9.23, 6.93], [-7.85, 7.08, 6.93], [-7.45, 6.32, 8.28], [-4.99, 10.0, 8.28], [-5.73, 6.09, 8.3], [1.65, 4.79, 8.3], [-7.84, 7.09, 9.66], [-5.38, 9.23, 9.66], [-4.91, 7.29, 9.88], [2.47, 3.58, 9.88], [-7.38, 6.3, 11.43], [-4.92, 10.01, 11.43], [-5.39, 6.5, 11.63], [1.99, 4.37, 11.63], [2.4, 3.59, 12.98], [-4.98, 7.29, 12.98], [-5.74, 8.8, 12.98], [1.64, 2.08, 12.98], [1.99, 4.37, 14.32], [-5.39, 6.5, 14.32], [-4.92, 10.01, 14.51], [-7.38, 6.3, 14.51], [2.46, 3.58, 16.1], [-4.92, 7.29, 16.1], [-5.39, 9.22, 16.29], [-7.85, 7.09, 16.29], [-7.44, 6.31, 17.63], [-4.98, 10.01, 17.63], [-5.74, 6.08, 17.63], [1.64, 4.79, 17.63], [-7.88, 7.09, 18.97], [-5.39, 9.23, 18.98], [-4.91, 7.31, 19.11], [2.46, 3.57, 19.13], [-7.36, 6.3, 20.7], [-4.93, 9.99, 20.75], [-5.38, 6.54, 20.86], [2.0, 4.36, 20.89], [2.41, 3.64, 22.28], [-5.0, 7.25, 22.26], [-5.72, 8.81, 22.33], [1.63, 2.11, 22.27], [2.01, 4.44, 23.58], [-5.46, 6.39, 23.5], [-4.83, 9.96, 23.77], [-7.38, 6.31, 23.58], [-2.37, 3.49, 7.02], [0.09, 1.95, 7.02], [-0.47, 3.79, 6.93], [-2.93, 1.64, 6.93], [2.39, 6.32, 8.28], [-0.07, 4.56, 8.28], [-0.81, 0.65, 8.3], [-3.27, 4.79, 8.3], [-2.92, 1.65, 9.66], [-0.46, 3.79, 9.66], [0.0, 1.85, 9.88], [-2.45, 3.58, 9.88], [2.46, 6.3, 11.43], [-0.0, 4.57, 11.43], [-0.47, 1.07, 11.63], [-2.93, 4.37, 11.63], [-2.52, 3.59, 12.98], [-0.06, 1.85, 12.98], [-0.82, 3.36, 12.98], [-3.28, 2.08, 12.98], [-2.93, 4.37, 14.32], [-0.47, 1.07, 14.32], [-0.0, 4.57, 14.51], [2.46, 6.3, 14.51], [-2.46, 3.58, 16.1], [-0.0, 1.85, 16.1], [-0.47, 3.79, 16.29], [-2.93, 1.65, 16.29], [2.4, 6.31, 17.63], [-0.06, 4.57, 17.63], [-0.82, 0.64, 17.63], [-3.28, 4.79, 17.63], [-2.93, 1.67, 18.98], [-0.48, 3.77, 18.97], [-0.03, 1.83, 19.19], [-2.48, 3.6, 19.18], [2.44, 6.3, 20.73], [0.01, 4.56, 20.71], [-0.49, 1.04, 21.02], [-2.94, 4.37, 21.0], [-2.55, 3.55, 22.33], [-0.06, 1.86, 22.33], [-0.84, 3.35, 22.32], [-3.28, 2.02, 22.31], [-3.0, 4.26, 23.71], [-0.4, 1.09, 23.75], [0.1, 4.66, 23.61], [2.5, 6.29, 23.78], [-3.95, 2.3, 37.87], [-1.38, 3.12, 37.35], [-2.07, 5.79, 37.09], [-0.99, 8.03, 35.89], [0.06, 1.85, 35.38], [-0.52, 4.72, 35.01], [0.57, 6.97, 33.83], [-5.05, 4.2, 33.21], [-2.45, 5.09, 33.02], [-5.58, 3.2, 30.68], [-2.98, 4.09, 30.48], [-0.39, 4.91, 29.93], [0.7, 7.18, 28.71], [-1.56, 2.77, 28.3], [-2.09, 5.64, 27.93], [-1.01, 7.9, 26.68], [-3.52, 3.52, 25.74], [-0.8, 4.12, 26.0], [-7.23, 4.11, 37.87], [-4.66, 4.93, 37.35], [-5.35, 7.61, 37.09], [-4.27, 9.84, 35.89], [-3.22, 3.66, 35.38], [-3.8, 6.53, 35.01], [-2.71, 8.79, 33.83], [-8.33, 6.01, 33.21], [-5.73, 6.9, 33.02], [-8.86, 5.01, 30.68], [-6.26, 5.9, 30.48], [-3.7, 6.76, 29.89], [-2.57, 9.03, 28.68], [-4.82, 4.61, 28.26], [-5.49, 7.52, 27.88], [-4.37, 9.75, 26.63], [-6.58, 4.98, 25.91], [-4.0, 6.21, 26.05], [-0.67, 0.49, 37.87], [-7.94, 6.74, 37.35], [1.21, 3.98, 37.09], [2.29, 6.22, 35.89], [-6.5, 5.48, 35.38], [-7.08, 8.35, 35.01], [3.85, 5.16, 33.83], [-1.77, 2.38, 33.21], [0.83, 3.28, 33.02], [-2.3, 1.39, 30.68], [0.3, 2.28, 30.48], [-6.98, 8.56, 29.92], [3.94, 5.4, 28.67], [-8.1, 6.4, 28.28], [1.16, 3.85, 27.9], [2.18, 6.17, 26.6], [-0.18, 1.45, 25.84], [-7.41, 7.79, 25.89]], "relaxed_positions_A": [[-2.37, 8.92, 7.02], [0.09, 7.39, 7.02], [-5.39, 3.79, 6.93], [-2.93, 7.08, 6.93], [-2.53, 6.32, 8.28], [-4.99, 4.56, 8.28], [-0.81, 6.09, 8.3], [-8.19, 4.79, 8.3], [-2.92, 7.09, 9.66], [-5.38, 3.79, 9.66], [0.0, 7.29, 9.88], [-2.45, 9.02, 9.88], [-2.46, 6.3, 11.43], [-4.92, 4.57, 11.43], [-0.47, 6.5, 11.63], [-7.85, 4.37, 11.63], [-2.52, 9.02, 12.98], [-0.06, 7.29, 12.98], [-5.74, 3.36, 12.98], [-3.28, 7.51, 12.98], [-7.85, 4.37, 14.32], [-0.47, 6.5, 14.32], [-4.92, 4.57, 14.51], [-2.46, 6.3, 14.51], [-2.46, 9.02, 16.1], [-0.0, 7.29, 16.1], [-5.39, 3.79, 16.29], [-2.93, 7.09, 16.29], [-2.52, 6.31, 17.63], [-4.98, 4.57, 17.63], [-0.82, 6.08, 17.63], [-8.2, 4.79, 17.63], [-2.92, 7.1, 18.98], [-5.39, 3.79, 18.98], [-0.0, 7.3, 19.16], [-2.46, 9.03, 19.2], [-2.46, 6.3, 20.75], [-4.93, 4.59, 20.75], [-0.47, 6.49, 20.91], [-7.86, 4.38, 21.0], [-2.51, 9.02, 22.34], [-0.1, 7.25, 22.29], [-5.74, 3.34, 22.25], [-3.28, 7.51, 22.32], [-7.77, 4.37, 23.74], [-0.54, 6.49, 23.62], [-5.0, 4.52, 23.77], [-2.47, 6.19, 23.74], [2.55, 3.49, 7.02], [-4.83, 7.39, 7.02], [-5.39, 9.23, 6.93], [-7.85, 7.08, 6.93], [-7.45, 6.32, 8.28], [-4.99, 10.0, 8.28], [-5.73, 6.09, 8.3], [1.65, 4.79, 8.3], [-7.84, 7.09, 9.66], [-5.38, 9.23, 9.66], [-4.91, 7.29, 9.88], [2.47, 3.58, 9.88], [-7.38, 6.3, 11.43], [-4.92, 10.01, 11.43], [-5.39, 6.5, 11.63], [1.99, 4.37, 11.63], [2.4, 3.59, 12.98], [-4.98, 7.29, 12.98], [-5.74, 8.8, 12.98], [1.64, 2.08, 12.98], [1.99, 4.37, 14.32], [-5.39, 6.5, 14.32], [-4.92, 10.01, 14.51], [-7.38, 6.3, 14.51], [2.46, 3.58, 16.1], [-4.92, 7.29, 16.1], [-5.39, 9.22, 16.29], [-7.85, 7.09, 16.29], [-7.44, 6.31, 17.63], [-4.98, 10.01, 17.63], [-5.74, 6.08, 17.63], [1.64, 4.79, 17.63], [-7.87, 7.09, 18.98], [-5.39, 9.23, 18.98], [-4.9, 7.31, 19.11], [2.46, 3.57, 19.14], [-7.36, 6.3, 20.72], [-4.92, 10.0, 20.76], [-5.37, 6.55, 20.85], [2.0, 4.35, 20.89], [2.4, 3.64, 22.28], [-4.99, 7.26, 22.26], [-5.72, 8.82, 22.31], [1.63, 2.11, 22.27], [2.01, 4.44, 23.59], [-5.45, 6.41, 23.49], [-4.84, 9.98, 23.78], [-7.38, 6.33, 23.61], [-2.37, 3.49, 7.02], [0.09, 1.95, 7.02], [-0.47, 3.79, 6.93], [-2.93, 1.64, 6.93], [2.39, 6.32, 8.28], [-0.07, 4.56, 8.28], [-0.81, 0.65, 8.3], [-3.27, 4.79, 8.3], [-2.92, 1.65, 9.66], [-0.46, 3.79, 9.66], [0.0, 1.85, 9.88], [-2.45, 3.58, 9.88], [2.46, 6.3, 11.43], [-0.0, 4.57, 11.43], [-0.47, 1.07, 11.63], [-2.93, 4.37, 11.63], [-2.52, 3.59, 12.98], [-0.06, 1.85, 12.98], [-0.82, 3.36, 12.98], [-3.28, 2.08, 12.98], [-2.93, 4.37, 14.32], [-0.47, 1.07, 14.32], [-0.0, 4.57, 14.51], [2.46, 6.3, 14.51], [-2.46, 3.58, 16.1], [-0.0, 1.85, 16.1], [-0.47, 3.79, 16.29], [-2.93, 1.65, 16.29], [2.4, 6.31, 17.63], [-0.06, 4.57, 17.63], [-0.82, 0.64, 17.63], [-3.28, 4.79, 17.63], [-2.92, 1.66, 18.98], [-0.48, 3.77, 18.98], [-0.02, 1.84, 19.2], [-2.47, 3.59, 19.2], [2.44, 6.29, 20.75], [0.0, 4.56, 20.73], [-0.49, 1.05, 21.01], [-2.94, 4.36, 21.0], [-2.56, 3.54, 22.34], [-0.06, 1.86, 22.33], [-0.84, 3.35, 22.33], [-3.29, 2.01, 22.31], [-3.01, 4.24, 23.73], [-0.4, 1.09, 23.75], [0.09, 4.66, 23.67], [2.49, 6.3, 23.83], [-3.96, 2.29, 37.95], [-1.39, 3.11, 37.43], [-2.09, 5.79, 37.16], [-1.01, 8.03, 35.97], [0.05, 1.84, 35.46], [-0.54, 4.72, 35.09], [0.55, 6.97, 33.91], [-5.07, 4.19, 33.29], [-2.47, 5.08, 33.1], [-5.6, 3.19, 30.75], [-3.0, 4.08, 30.56], [-0.41, 4.9, 29.97], [0.7, 7.18, 28.77], [-1.59, 2.75, 28.35], [-2.11, 5.61, 27.96], [-1.02, 7.87, 26.74], [-3.56, 3.43, 25.8], [-0.83, 4.06, 26.04], [-7.24, 4.1, 37.95], [-4.67, 4.92, 37.43], [-5.37, 7.6, 37.16], [-4.29, 9.84, 35.97], [-3.23, 3.66, 35.46], [-3.82, 6.53, 35.09], [-2.73, 8.78, 33.91], [-8.35, 6.0, 33.29], [-5.75, 6.9, 33.1], [-8.88, 5.01, 30.75], [-6.28, 5.9, 30.56], [-3.72, 6.74, 29.92], [-2.6, 9.03, 28.74], [-4.84, 4.57, 28.32], [-5.52, 7.49, 27.92], [-4.41, 9.74, 26.7], [-6.64, 4.92, 25.95], [-4.07, 6.13, 26.1], [-0.68, 0.48, 37.95], [-7.95, 6.74, 37.43], [1.19, 3.97, 37.16], [2.27, 6.21, 35.97], [-6.51, 5.47, 35.46], [-7.1, 8.34, 35.09], [3.83, 5.16, 33.91], [-1.79, 2.38, 33.29], [0.81, 3.27, 33.1], [-2.32, 1.38, 30.75], [0.28, 2.27, 30.56], [-7.0, 8.53, 29.96], [3.93, 5.38, 28.74], [-8.14, 6.38, 28.33], [1.14, 3.84, 27.94], [2.17, 6.14, 26.68], [-0.22, 1.39, 25.82], [-7.45, 7.72, 25.96]], "largest_force_eV_per_A": 0.051}, "run_times": ["structure search with the learned potential PET-MAD and D3 (198 atoms): 495 s on 16 vCPUs (AMD EPYC).", "r²SCAN+rVV10 potentials and edges of a bulk crystal in our DFT code (12 atoms): 5 s on 16 vCPUs (AMD EPYC).", "HSE06 band edges of a bulk crystal in our DFT code (12 atoms): 9 s on 16 vCPUs (AMD EPYC).", "r²SCAN+rVV10 relaxation of a slab in our DFT code, 3 runs (54 to 198 atoms): 63 to 482 s each on 16 vCPUs (AMD EPYC, Intel Xeon).", "r²SCAN+rVV10 single point of a slab in our DFT code (198 atoms): 481 s on 60 vCPUs (Intel Xeon).", "r²SCAN+rVV10 single point of a slab in our DFT code, 2 runs (54 to 144 atoms): 99 to 251 s each on 16 vCPUs (Intel Xeon)."]}